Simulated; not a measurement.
{"material": "amorphous Si₄₆Al₄₁Y₁₃ oxide", "family": "silicate, aluminate and oxynitride glasses", "design": {"Al": 41, "Mg": 0, "Sr": 0, "La": 0, "Y": 13, "Sc": 0, "Ta": 0, "Ti": 0, "nitrogen": 0}, "nominal_atomic_percent": {"Si": 16.85, "Al": 15.02, "Y": 4.76, "O": 63.37}, "method": "One small cell of this glass, which a learned potential quenched from the melt. r²SCAN in the DFT code relaxed the atoms without spin, in a cell whose volume the potential had set, and HSE06 was run on the result. A gap lies between a cell's highest filled and lowest empty levels at Γ, so tail and defect states count. The formation energy is from the elements' crystals and O₂ and N₂ molecules, with no correction. The quench is many orders of magnitude faster than any real melt's, and the glass has no hydrogen or pores, so a deposited film may be denser or lighter. This composition may crystallise or unmix when it is really melted.", "check_against_measurements": "None of these values has been checked against measurements.", "atoms_in_the_cell": {"Al": 12, "O": 52, "Si": 14, "Y": 4}, "shows_crystalline_order": false, "formation_energy_ev_per_atom": -3.078, "r2scan_gap_ev": 4.23, "hse06_gap_ev": 5.288, "relaxation": {"converged": true, "steps": 6, "energy_change_ev": -0.117, "largest_force_left_ev_per_angstrom": 0.038}, "structure_from_the_learned_potential": {"cubic_cell_side_angstrom": 10.374, "positions_angstrom": {"Al": [[7.814, 7.191, 9.04], [2.91, 2.283, 7.479], [8.12, 6.205, 6.057], [3.77, 1.928, 5.085], [7.058, 9.143, 5.787], [4.397, 4.782, 4.312], [0.505, 8.511, 3.809], [5.988, 5.046, 9.981], [2.881, 6.984, 4.27], [3.886, 5.646, 7.452], [9.338, 3.405, 6.177], [1.5, 7.818, 6.734]], "O": [[8.143, 2.873, 7.275], [5.204, 4.733, 8.413], [6.538, 10.134, 4.424], [8.397, 0.954, 3.098], [7.02, 2.554, 4.641], [7.196, 3.777, 10.171], [3.609, 5.84, 3.077], [7.799, 3.875, 2.431], [0.301, 0.558, 6.918], [4.555, 9.673, 9.126], [4.469, 7.221, 7.99], [3.308, 7.061, 0.757], [5.327, 9.281, 6.564], [8.203, 6.128, 7.74], [0.175, 4.506, 6.785], [3.702, 5.723, 5.613], [6.906, 6.448, 10.343], [1.333, 7.371, 5.024], [0.952, 5.919, 1.256], [8.176, 1.686, 0.691], [7.356, 7.515, 5.316], [5.505, 7.445, 2.129], [9.737, 10.001, 9.053], [3.958, 0.279, 4.612], [8.251, 9.949, 6.72], [9.744, 9.99, 1.224], [6.082, 4.986, 4.067], [2.153, 1.813, 5.855], [6.795, 8.484, 8.479], [2.693, 4.035, 7.662], [0.775, 10.18, 4.411], [3.884, 3.171, 3.883], [2.112, 3.501, 1.078], [5.054, 1.929, 9.839], [10.088, 2.294, 5.054], [1.881, 7.97, 2.706], [10.306, 8.313, 7.207], [8.435, 4.696, 5.08], [1.142, 8.396, 0.138], [2.768, 1.238, 8.838], [4.509, 2.25, 6.666], [9.411, 7.903, 3.142], [4.098, 8.246, 4.391], [8.987, 7.812, 10.247], [9.776, 3.804, 0.872], [7.132, 9.613, 1.546], [3.7, 0.455, 1.006], [2.749, 9.05, 6.577], [2.002, 6.355, 7.624], [0.832, 4.686, 9.365], [4.891, 4.929, 1.022], [5.724, 1.422, 2.672]], "Si": [[8.262, 3.294, 0.934], [1.274, 4.885, 7.855], [4.412, 6.342, 1.706], [0.89, 4.409, 0.588], [3.982, 0.675, 9.769], [1.754, 7.324, 1.197], [7.349, 4.025, 3.989], [6.928, 1.188, 3.748], [9.668, 9.784, 7.436], [3.955, 9.337, 5.58], [10.041, 9.048, 10.299], [8.339, 0.345, 1.591], [5.243, 8.59, 8.15], [0.68, 1.074, 5.428]], "Y": [[4.073, 2.702, 1.544], [7.781, 7.511, 1.863], [6.279, 2.75, 8.086], [4.955, 9.656, 2.55]]}}, "structure_relaxed_by_dft": {"cubic_cell_side_angstrom": 10.374, "positions_angstrom": {"Al": [[7.843, 7.177, 9.021], [2.918, 2.27, 7.507], [8.099, 6.193, 6.058], [3.792, 1.933, 5.11], [7.072, 9.144, 5.819], [4.392, 4.764, 4.321], [0.511, 8.527, 3.822], [5.995, 5.068, 9.961], [2.869, 6.98, 4.253], [3.874, 5.637, 7.473], [9.353, 3.399, 6.167], [1.505, 7.83, 6.74]], "O": [[8.13, 2.901, 7.245], [5.232, 4.715, 8.394], [6.566, 10.127, 4.429], [8.397, 0.967, 3.091], [7.011, 2.534, 4.633], [7.192, 3.79, 10.166], [3.607, 5.822, 3.079], [7.763, 3.851, 2.43], [0.302, 0.625, 6.945], [4.627, 9.669, 9.148], [4.477, 7.207, 8.016], [3.26, 6.997, 0.745], [5.326, 9.28, 6.565], [8.257, 6.115, 7.73], [0.207, 4.486, 6.771], [3.709, 5.701, 5.626], [6.898, 6.472, 10.317], [1.339, 7.372, 5.03], [0.886, 5.94, 1.278], [8.148, 1.684, 0.68], [7.37, 7.522, 5.332], [5.481, 7.44, 2.094], [9.723, 10.002, 9.046], [3.973, 0.281, 4.628], [8.269, 10.011, 6.698], [9.728, 10.0, 1.218], [6.082, 4.965, 4.098], [2.17, 1.82, 5.869], [6.832, 8.448, 8.389], [2.687, 4.027, 7.728], [0.781, 10.178, 4.451], [3.898, 3.15, 3.878], [2.117, 3.559, 1.031], [5.004, 1.934, 9.865], [10.095, 2.295, 5.036], [1.89, 7.961, 2.711], [10.305, 8.36, 7.161], [8.432, 4.694, 5.069], [1.132, 8.41, 0.154], [2.772, 1.172, 8.826], [4.528, 2.268, 6.692], [9.424, 7.931, 3.137], [4.09, 8.239, 4.391], [8.992, 7.819, 10.25], [9.765, 3.795, 0.88], [7.13, 9.62, 1.549], [3.675, 0.423, 1.008], [2.759, 9.056, 6.592], [2.001, 6.354, 7.623], [0.778, 4.748, 9.364], [4.904, 4.922, 1.013], [5.723, 1.394, 2.661]], "Si": [[8.242, 3.287, 0.933], [1.271, 4.89, 7.86], [4.394, 6.322, 1.693], [0.858, 4.442, 0.58], [3.979, 0.651, 9.774], [1.727, 7.322, 1.203], [7.345, 4.0, 3.997], [6.929, 1.175, 3.74], [9.682, 9.83, 7.428], [3.954, 9.332, 5.581], [10.034, 9.064, 10.303], [8.336, 0.359, 1.594], [5.264, 8.571, 8.144], [0.687, 1.086, 5.442]], "Y": [[4.041, 2.698, 1.518], [7.803, 7.523, 1.851], [6.311, 2.719, 8.122], [4.951, 9.655, 2.537]]}}, "run_times": ["a learned potential's quench at 7 K/ps in LAMMPS, 4 melts to a run, 4 runs (396 to 404 atoms): 4,110 to 4,287 s each on 4 vCPUs (AMD EPYC).", "a learned potential's quench of 6 small cells in LAMMPS (79 atoms): 180 s on 4 vCPUs (AMD EPYC).", "r²SCAN relaxation, 6 runs (79 to 82 atoms): 25 to 108 s each on 16 vCPUs (AMD EPYC, Intel Xeon).", "r²SCAN single point, 6 runs (79 to 82 atoms): 5 to 15 s each on 16 vCPUs (AMD EPYC, Intel Xeon).", "HSE06 single point, 6 runs (79 to 82 atoms): 11 to 28 s each on 16 vCPUs (AMD EPYC, Intel Xeon)."]}